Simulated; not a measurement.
{"property": "local vibrational modes of a defect", "host": "wurtzite GaN", "formula": "GaN", "defect": "F on a site of N paired with Zn on a site of Ga", "symbol": "F_N–Zn_Ga", "charge": "+1", "space_group_of_the_host": "P6_3mc", "series": ["Local modes of F on a site of N paired with another defect, in wurtzite GaN", "Local modes of F_N–Zn_Ga in wurtzite GaN, by charge", "Local modes of F_N–Zn_Ga(+1) across hosts"], "method": "Every value is calculated by DFT, and not measured, in the plane-wave PAW program VASP 6.6.1, and is in the meta-GGA r²SCAN unless it's under another method's name. The cell has 72 sites, on the lattice of r²SCAN in our DFT code, with one mean-value k-point, a cutoff of 500 eV and the PAW files F_GW_new, Ga_d_GW, N_GW_new and Zn_GW. Its charge has a uniform background, and its forces no correction for that. Each run began with a rough one in PBEsol, from neutral atoms, whose mismatch in charge can set off a BRMIX warning there. The form and spin that it starts from were the lowest at this charge in HSE06, in a search of many sites, shapes and spins in our DFT code, on an earlier build, in which this charge is stable for some Fermi levels. That leaves out states whose carrier spreads into the host's bands. Such a search misses a lower form in about 4% of cases. r²SCAN relaxed that start, and moved the light atom (F#1) by ±0.02 Å along three axes. The other force constants began as the perfect supercell's in r²SCAN, with guessed springs for new bonds. Those that a local mode needs were then calculated, by further moves along it, until at least 95% of it lay along calculated moves. That analysis is by our own code. To compare methods, the screened hybrid HSE06 and the GGAs PBEsol and RPBE were each set to relax the defect in that cell, and to move one light atom there along its stiffest axis. All keep that one lattice. Each method's own would change its values. There is no dispersion term, spin–orbit coupling, temperature or zero-point expansion of the lattice.", "lab_check": "For modes of heavier atoms, r²SCAN passed a check against 45 measured lines in semiconductors, with none in an oxide. It found no mode for one. Its harmonic values of the rest were 2.0% off on average and 9% at worst, and its changes between defects in one host were 8% off, with the right sign in 269 of the 270 that were over 3%. HSE06 was about 2% off, and PBEsol and RPBE 3 to 4% too low. Over both H and heavier atoms, 45 isotope shifts were 4.6% off. Most of the measured lines were read in abstracts, reviews and tables, and no mode in a gap of the host's bands was among them.", "known_error": "In 95 defects in oxides, nitrides and other crystals with wide gaps, a cell of about twice this size changed local modes by 0.5% on average and 2.6% at most, but for one that relaxed otherwise. A 2×2×2 k-mesh changed those of about 120 defects by 0.2% on average and 3% at most. Harder PAW files at 950 eV changed 115 defects' modes by 0.5% on average and 7% at most. Moving every atom changed three defects' by at most 0.2%. A mode near a band's edge can count as local in one cell and not in another, and one can be missed if it's weakly localised, above all in a gap, or if it lies mostly on a displaced neighbour. Under 1,000 cm⁻¹ HSE06's values, which come from its forces, are now and then rough. ", "definitions": "A local mode here lies outside the perfect crystal's phonon bands (over 1% above their top, or in a gap and 2.5% clear of them), and has at least 30% of its kinetic energy on the light atoms and their neighbours. The defect's other atoms may have modes of their own, which are given apart, and only where they were calculated and lie over 2% above the bands. The point group is that of the atoms within about 3 Å of the defect, to 0.05 Å. Modes that it makes degenerate are given as one, at their mean, since the cell's shape and its k-points can split them, and can lower the point group too. Wavenumbers are harmonic unless they're called anharmonic, and are for each element's commonest isotope. Whether a mode shows in infrared absorption or Raman scattering isn't calculated. A light atom's force constants and own wavenumbers are with every other atom held, along its three principal axes, and aren't lines of a spectrum. Its quartiles are those of the wavenumbers among which its kinetic energy along that axis is shared once all atoms move. Inside the host's bands these are rough, since they rest mostly on the perfect crystal's force constants, and are no sharp lines. A small v is a vacancy.", "structure_in_r²SCAN": {"shape": "One F lies on a 4-fold site of N, with 3 Ga at 2.11 to 2.17 Å and 1 Zn at 2.41 Å. One Zn lies on a 4-fold site of Ga, with 3 N at 1.94 to 1.95 Å and 1 F at 2.41 Å. Those two atoms are 2.41 Å apart.", "point_group": "Cs", "atoms_Å": {"F#1": "0.000 0.000 0.000", "Ga#2": "1.637 1.103 0.759", "Ga#3": "-0.142 -1.970 0.758", "Ga#4": "-0.143 0.084 -2.162", "Zn#5": "-1.972 1.138 0.785"}, "largest_force_left_eV/Å": 0.009}, "electrons_in_r²SCAN": {"net_spin_μB": 0, "least_gap_within_one_spin_at_the_k_point_eV": 3.31, "energies_of_other_net_spins_above_it_unrelaxed_eV": {"2 μB": 3.3}}, "top_of_the_host's_phonon_bands_in_r²SCAN": "742 cm⁻¹, from the force constants of a perfect cell of 156 sites. Those lack the long-range field of the longest longitudinal optical waves, which may lie higher, or in a gap. Without that field a gap among the optical bands can also close, and a mode in it then isn't listed.", "local_modes": "In r²SCAN none was found about F#1, whose motion is shared among the host's own modes, or only weakly localised.", "light_atoms_in_r²SCAN": [{"atom": "F#1", "neighbours_Å": {"Ga#2": 2.114, "Ga#3": 2.115, "Ga#4": 2.169, "Zn#5": 2.408}, "principal_axes": [{"axis": "-0.48 -0.88 0.02", "force_constant_eV/Å²": 5.17, "own_wavenumber_cm⁻¹": 272, "quartiles_cm⁻¹": [250, 270, 270]}, {"axis": "0.44 -0.23 0.87", "force_constant_eV/Å²": 4.51, "own_wavenumber_cm⁻¹": 254, "quartiles_cm⁻¹": [230, 250, 260]}, {"axis": "0.75 -0.43 -0.50", "force_constant_eV/Å²": 3.74, "own_wavenumber_cm⁻¹": 231, "quartiles_cm⁻¹": [220, 220, 230]}]}], "own_wavenumber_of_F#1_along_its_stiffest_axis": {"by_method_cm⁻¹": {"r²SCAN": 272, "HSE06": 261, "PBEsol": 259, "RPBE": 275}, "methods'_range_as_%_of_their_mean": 5.7}, "bonds_by_method_Å": {"mean from F#1 to Ga#2, Ga#3 and Ga#4": {"r²SCAN": 2.133, "HSE06": 2.142, "PBEsol": 2.139, "RPBE": 2.146}}, "host_crystal": {"primitive_cell_Å": ["3.1839 0.0000 0.0000", "-1.5920 2.7574 0.0000", "0.0000 0.0000 5.1846"], "supercell_matrices": {"72 sites": [[-2, 1, 1], [2, -1, 1], [3, 3, 1]]}}, "run_times": ["r²SCAN relaxation, force constants and local modes, in VASP, in the small cell (72 atoms): 1,105 s on 16 vCPUs (Intel Xeon).", "HSE06 relaxation and displacements, in VASP, in the small cell (72 atoms): 1,639 s on 32 vCPUs (AMD EPYC).", "PBEsol relaxation and displacements, in VASP, in the small cell (72 atoms): 237 s on 16 vCPUs (AMD EPYC).", "RPBE relaxation and displacements, in VASP, in the small cell (72 atoms): 316 s on 16 vCPUs (AMD EPYC).", "r²SCAN single point at another spin, in VASP, in the small cell (72 atoms): 210 s on 16 vCPUs (AMD EPYC)."]}